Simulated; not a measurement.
{"title": "Ordered monolayers of R–SH (R = 11-aminoundecyl) on bare Ru(0001)", "method": "Plane-wave PAW DFT in VASP 6.6.1, at 0 K with no vibrations. rev-vdW-DF2 relaxed the structures, and r²SCAN+rVV10, optB88-vdW and BEEF-vdW are single points on those. The three vdW-DFs use VASP's recommended PAW datasets at 500 eV, and r²SCAN+rVV10 harder ones at 600 eV. The single points have real-space projectors, a dipole correction and on a metal a finer mesh of k-points than the relaxations. Smearing is Gaussian, of 0.15 eV on a metal and otherwise 0.03, and energies are extrapolated to none. At each density, rigid molecules with extended chains were packed from random starts, the learned potential PET-MAD-S with D3 relaxed and varied the best of those, and DFT relaxed the lowest few. The free molecule is the lowest of up to four conformers, with its chain extended.", "known_errors": "This kind of calculation missed our marks against measured monolayers, each of which was compared at its measured density, or else at the one with the lowest energy per molecule. For 33 layers the change of work function was off by 0.5 to 0.6 eV (69 to 87%, by the functional), mostly too negative, which is about as poor as guessing one value. Only 8 of those were measured from a clean face, and there rev-vdW-DF2 was off by 0.4 eV (56%). The tilts of 22 were off by 23° (109%), mostly too large. The thicknesses of 13 were off by 18%, and the densities of 18 by 19%, both mostly too small. The energies are unchecked. A second, harder search of 55 random layers found a packing over 0.1 eV lower for 3 of them, by up to 0.3 eV (16%). It moved their changes of work function, which depend strongly on the packing, by about 0.14 eV (12%) on average, and by up to 1.6 eV. Finer k-points moved 16 layers' energies by at most 0.02 eV (0.3% on average). The layer is a perfect crystal with at most three molecules in its cell, on a flat face. So small a cell can space the heads unevenly, which overstates a layer's crowding. A real layer has disordered chains, domains and pinholes, and may rebuild the face, as thiolates do on Cu, Ag and Au by binding adatoms. The search started from the stated form of the head, with acidic protons free to move, so another form may be lower. No barrier to forming the layer, or to its falling apart, was calculated. The energies leave out the entropy that a gas loses on binding, and any solvent, so they don't by themselves say which density forms. ", "face": {"name": "bare Ru(0001)", "made": "The slab was cut from the bulk crystal, with 4 atomic layers. The lowest 2 are held at the bulk's places. It keeps the lattice constants of r²SCAN+rVV10, and was relaxed again in each layer's own cell."}, "molecule": {"formula": "C₁₁H₂₅NS", "smiles": "SCCCCCCCCCCCN", "R": "11-aminoundecyl"}, "equation": "R–SH → RS* + ½ H₂", "notation": "* marks what is on the face, and a negative energy is downhill from the clean face and the gas. A tilt is from the face's normal, and the thickness runs from the clean face's highest atom to each molecule's highest, both other than H, and is averaged over the cell's molecules. The change of work function is that of the vacuum level over the face, against that under the slab.", "layers": [{"molecules_per_nm²": 5.29, "area_per_molecule_Å²": 18.9, "molecules_in_the_cell": 1, "k_points": "10×10", "energy_of_the_equation_per_molecule_eV": {"rev-vdW-DF2": -3.08, "r²SCAN+rVV10": -3.23, "optB88-vdW": -3.33, "BEEF-vdW": -2.63}, "energy_per_area_in_rev-vdW-DF2_eV_per_nm²": -16.3, "change_of_work_function_eV": {"rev-vdW-DF2": -2.69, "r²SCAN+rVV10": -2.68, "optB88-vdW": -2.62, "BEEF-vdW": -2.45}, "work_function_of_the_clean_slab_eV": {"rev-vdW-DF2": 5.35, "r²SCAN+rVV10": 5.16, "optB88-vdW": 5.31, "BEEF-vdW": 5.23}, "tilt_of_each_tail_degrees": [1], "thickness_Å": 17.3, "gauche_bonds_within_the_cell's_tails": 0, "each_molecule's_bonds_to_the_face_Å": ["S–Ru 2.33, S–Ru 2.35, S–Ru 2.36"], "packings_relaxed_with_the_potential": 54, "DFT's_other_packings_above_it_eV_per_molecule": [0.04, 0.08]}, {"molecules_per_nm²": 4.54, "area_per_molecule_Å²": 22.0, "molecules_in_the_cell": 2, "k_points": "5×9", "energy_of_the_equation_per_molecule_eV": {"rev-vdW-DF2": -3.12, "r²SCAN+rVV10": -3.3, "optB88-vdW": -3.43, "BEEF-vdW": -2.49}, "energy_per_area_in_rev-vdW-DF2_eV_per_nm²": -14.2, "change_of_work_function_eV": {"rev-vdW-DF2": -2.12, "r²SCAN+rVV10": -2.13, "optB88-vdW": -2.07, "BEEF-vdW": -1.91}, "work_function_of_the_clean_slab_eV": {"rev-vdW-DF2": 5.34, "r²SCAN+rVV10": 5.16, "optB88-vdW": 5.32, "BEEF-vdW": 5.23}, "tilt_of_each_tail_degrees": [39, 38], "thickness_Å": 14.0, "gauche_bonds_within_the_cell's_tails": 0, "each_molecule's_bonds_to_the_face_Å": ["S–Ru 2.32, S–Ru 2.33, S–Ru 2.39", "S–Ru 2.36, S–Ru 2.37, S–Ru 2.97"], "packings_relaxed_with_the_potential": 80, "DFT's_other_packings_above_it_eV_per_molecule": [0.02, 0.07]}, {"molecules_per_nm²": 3.97, "area_per_molecule_Å²": 25.2, "molecules_in_the_cell": 1, "k_points": "8×9", "energy_of_the_equation_per_molecule_eV": {"rev-vdW-DF2": -3.14, "r²SCAN+rVV10": -3.34, "optB88-vdW": -3.41, "BEEF-vdW": -2.55}, "energy_per_area_in_rev-vdW-DF2_eV_per_nm²": -12.5, "change_of_work_function_eV": {"rev-vdW-DF2": -3.16, "r²SCAN+rVV10": -3.17, "optB88-vdW": -3.11, "BEEF-vdW": -2.94}, "work_function_of_the_clean_slab_eV": {"rev-vdW-DF2": 5.34, "r²SCAN+rVV10": 5.17, "optB88-vdW": 5.32, "BEEF-vdW": 5.23}, "tilt_of_each_tail_degrees": [46], "thickness_Å": 12.5, "gauche_bonds_within_the_cell's_tails": 0, "each_molecule's_bonds_to_the_face_Å": ["S–Ru 2.30, S–Ru 2.32, S–Ru 2.34"], "packings_relaxed_with_the_potential": 58, "DFT's_other_packings_above_it_eV_per_molecule": [0.06, 0.11]}], "between_the_densities": {"molecules_per_nm²_with_the_lowest_energy_per_molecule": {"rev-vdW-DF2": 3.97, "r²SCAN+rVV10": 3.97, "optB88-vdW": 4.54, "BEEF-vdW": 5.29}, "one_density_is_within_0.05_eV_of_the_lowest_in_every_method": false, "energy_of_each_added_molecule_eV": {"from 3.97 to 4.54 per nm²": {"rev-vdW-DF2": -3.0, "r²SCAN+rVV10": -3.1, "optB88-vdW": -3.5, "BEEF-vdW": -2.0}, "from 4.54 to 5.29 per nm²": {"rev-vdW-DF2": -2.8, "r²SCAN+rVV10": -2.8, "optB88-vdW": -2.8, "BEEF-vdW": -3.5}}, "note": "An added molecule's energy is a small difference between two layers, which magnifies their errors several times."}, "structure_of_one_layer": {"molecules_per_nm²": 4.54, "cell_Å": [[-9.44, 2.336, 0.0], [0.0, -4.671, 0.0], [0.0, 0.0, 42.0]], "atoms_Å": ["Ru -6.74 -0.78 1.00 held", "Ru -5.39 -1.56 3.13 held", "Ru -6.73 -0.78 5.27", "Ru -5.38 -1.54 7.39", "Ru -8.09 1.56 1.00 held", "Ru -6.74 0.78 3.13 held", "Ru -8.08 1.57 5.25", "Ru -6.75 0.77 7.36", "Ru -4.05 -0.78 1.00 held", "Ru -2.70 -1.56 3.13 held", "Ru -4.04 -0.79 5.28", "Ru -2.71 -1.58 7.38", "Ru -5.39 -3.11 1.00 held", "Ru -4.05 0.78 3.13 held", "Ru -5.39 -3.12 5.26", "Ru -4.06 0.81 7.32", "Ru -1.35 -0.78 1.00 held", "Ru 0.00 -1.56 3.13 held", "Ru -1.35 -0.79 5.25", "Ru 0.02 -1.56 7.33", "Ru -2.70 -3.11 1.00 held", "Ru -1.35 -3.89 3.13 held", "Ru -2.70 -3.11 5.29", "Ru -1.33 -3.89 7.36", "Ru 0.00 -3.11 1.00 held", "Ru -8.09 -1.56 3.13 held", "Ru 0.01 -3.12 5.27", "Ru -8.07 -1.57 7.33", "S -1.31 -0.87 9.10", "C -0.68 -1.58 10.70", "C 0.44 -0.75 11.30", "C 1.11 -1.51 12.46", "C 2.08 -0.65 13.27", "C 2.74 -1.41 14.42", "C 3.65 -0.55 15.29", "C 4.29 -1.32 16.45", "C 5.18 -0.46 17.34", "C 5.86 -1.24 18.46", "C 6.78 -0.37 19.33", "C 7.52 -1.16 20.40", "N 8.47 -0.29 21.11", "H -0.35 -2.59 10.42", "H -1.55 -1.66 11.37", "H 1.19 -0.52 10.52", "H 0.04 0.21 11.66", "H 0.33 -1.90 13.15", "H 1.64 -2.39 12.05", "H 2.86 -0.24 12.60", "H 1.54 0.23 13.68", "H 1.94 -1.86 15.05", "H 3.31 -2.27 14.01", "H 3.07 0.30 15.70", "H 4.45 -0.11 14.67", "H 4.88 -2.17 16.05", "H 3.49 -1.78 17.07", "H 5.95 0.03 16.71", "H 4.58 0.37 17.77", "H 6.45 -2.07 18.03", "H 5.09 -1.72 19.10", "H 6.19 0.44 19.80", "H 7.53 0.13 18.68", "H 8.10 -1.97 19.93", "H 6.78 -1.65 21.07", "H 7.98 0.41 21.67", "H 9.05 -0.83 21.76", "S -6.19 -0.42 9.32", "C -4.90 0.50 10.30", "C -4.34 -0.34 11.43", "C -3.36 0.47 12.29", "C -2.82 -0.28 13.51", "C -1.85 0.55 14.34", "C -1.20 -0.23 15.49", "C -0.28 0.62 16.36", "C 0.40 -0.17 17.48", "C 1.28 0.69 18.39", "C 1.95 -0.11 19.50", "C 2.82 0.76 20.41", "N 3.43 -0.05 21.47", "H -5.41 1.41 10.66", "H -4.08 0.85 9.63", "H -5.17 -0.72 12.06", "H -3.83 -1.23 11.01", "H -2.51 0.80 11.65", "H -3.86 1.40 12.63", "H -3.67 -0.60 14.14", "H -2.32 -1.21 13.19", "H -1.05 0.95 13.68", "H -2.38 1.44 14.75", "H -0.64 -1.08 15.08", "H -2.00 -0.67 16.12", "H -0.86 1.46 16.80", "H 0.49 1.10 15.72", "H -0.36 -0.68 18.09", "H 1.01 -0.98 17.03", "H 0.67 1.50 18.83", "H 2.06 1.20 17.77", "H 2.57 -0.91 19.06", "H 1.18 -0.62 20.11", "H 2.19 1.53 20.89", "H 3.56 1.30 19.79", "H 4.11 -0.71 21.08", "H 3.93 0.54 22.14"]}, "run_times": ["rev-vdW-DF2 relaxation of a molecule in VASP, with the learned potential PET-MAD-S choosing the steps, 3 runs (38 atoms): 354 to 620 s each on 32 vCPUs (AMD EPYC, Intel Xeon).", "single points of a molecule in VASP, in rev-vdW-DF2, optB88-vdW, BEEF-vdW (38 atoms): 423 s on 32 vCPUs (AMD EPYC).", "single points of a molecule in VASP, in r²SCAN+rVV10 (38 atoms): 360 s on 32 vCPUs (AMD EPYC).", "rev-vdW-DF2 relaxation of a molecule in VASP, with the learned potential PET-MAD-S choosing the steps (2 atoms): 160 s on 8 vCPUs (AMD EPYC).", "single points of a molecule in VASP, in rev-vdW-DF2, optB88-vdW, BEEF-vdW (2 atoms): 206 s on 8 vCPUs (AMD EPYC).", "single points of a molecule in VASP, in r²SCAN+rVV10 (2 atoms): 183 s on 8 vCPUs (AMD EPYC).", "search over packings with the learned potential PET-MAD-S and D3, 2 runs (49 to 53 atoms): 294 to 342 s each on 16 vCPUs (AMD EPYC).", "rev-vdW-DF2 relaxation in VASP, with the learned potential PET-MAD-S choosing the steps, 10 runs (12 to 49 atoms): 945 to 3,980 s each on 16 vCPUs (AMD EPYC, Intel Xeon).", "single points in VASP, in rev-vdW-DF2, optB88-vdW, BEEF-vdW, 5 runs (12 to 49 atoms): 1,939 to 6,233 s each on 16 vCPUs (AMD EPYC).", "single points in VASP, in r²SCAN+rVV10, 6 runs (12 to 102 atoms): 1,396 to 8,234 s each on 32 vCPUs (AMD EPYC, Intel Xeon).", "single points in VASP, in rev-vdW-DF2, with spin (49 atoms): 1,211 s on 16 vCPUs (AMD EPYC).", "search over packings with the learned potential PET-MAD-S and D3 (102 atoms): 474 s on 32 vCPUs (AMD EPYC).", "rev-vdW-DF2 relaxation in VASP, with the learned potential PET-MAD-S choosing the steps, 6 runs (53 to 102 atoms): 1,361 to 3,900 s each on 32 vCPUs (AMD EPYC, Intel Xeon).", "single points in VASP, in rev-vdW-DF2, optB88-vdW, BEEF-vdW, 3 runs (53 to 102 atoms): 1,949 to 4,738 s each on 32 vCPUs (AMD EPYC).", "single points in VASP, in rev-vdW-DF2, with spin, 2 runs (53 to 102 atoms): 691 to 2,283 s each on 32 vCPUs (AMD EPYC)."]}